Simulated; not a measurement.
{"material": "P6/mmm TaB₂(10-12) on P4mm BaTiO₃(100)", "family": "metals on semiconductors and insulators", "design": {"substrate": "BaTiO3", "film": "TaB2", "fit": 1}, "method": "One abrupt interface between two stoichiometric slabs in vacuum, at 0 K, with the film strained to the substrate. Indices are on the axes of each space group's standard setting. Each crystal was relaxed beforehand in r²SCAN+rVV10 in VASP. The learned potential PET-MAD ranked its faces and endings, and with D3 chose the arrangement, and but for magnetic metals and some other magnets set the film's thinning and inner displacements and each slab's far face, which DFT holds as they are. r²SCAN+rVV10 in our DFT code (PAW, 480 eV, dipole correction) relaxed up to 6 Å on each side of the interface, and the same atoms of each slab alone, for up to three pairs of endings. The values are those of the pair with the highest work of separation less the cost of its two cuts, which is the potential's less what the bare slabs gain in DFT. Band edges are those of the unstrained bulk crystals in HSE06, plus any spin–orbit shift from r²SCAN in VASP, lined up by the atoms' potentials in each slab's middle, and followed to the interface along any field there.", "check_against_measurements": {"summary": "The barriers were compared with published measurements on 249 pairs, whatever face was measured and with a pair's two barriers related by its measured gap, and were 0.45 eV off for electrons and 0.53 for holes (root mean square), with the largest misses on wide gaps. Their differences between two substrates under one metal beat predicting none, though for electrons only narrowly without the gaps of over 5 eV, but those between two metals on one substrate didn't: they were 0.44 eV off against 0.38, though 70% of those measured at 0.2 eV or more had the right sign. The works were compared with those of 62 pairs, mostly from liquid drops on ceramics or glass and then raised by 28% (the median by which the solid metals' calculated surface energies exceed their liquids' measured surface tensions), and were 0.76 J/m² too high on average, most of all on nitrides, SiC and diamond, and their differences were worse than predicting none (1.04 against 0.54 J/m²). The dipole is unchecked. Where two metals' barriers were calculated to differ by 0.65 eV or more, the measured difference was typically a third of that, so a ranking of metals is the calculation's, and may not hold in real contacts. The 25 electron barriers that were calculated at 0.6 eV or less, with 1.5 eV or more for holes, were 0.5 eV too low on average. About a fifth of the library was added after this comparison: most of its magnets, ordered alloys and semimetals, every crystal of over 24 atoms, and those with Pr, Nd or a noble gas. Eleven electron barriers with those metals, seven of them Cr's, were then 0.77 eV off, or 0.43 without Cr on BN, which was 2.2 eV too low. Three more were stopped unfinished.", "properties": {"electron barrier": {"bar": "missed, with an error in a change of substrate of 0.63 eV, against a bar of 0.40 and 1.31 for predicting no change", "least_change_taken_as_resolved": "0.65 eV"}, "hole barrier": {"bar": "missed, with an error in a change of substrate of 0.80 eV, against a bar of 0.40 and 1.71 for predicting no change", "least_change_taken_as_resolved": "0.8 eV"}}, "failed": {"a barrier's change between two metals on one substrate": "an error of 0.44 eV, against a bar of 0.40 and 0.38 for predicting no change", "work of separation": "an error in a change of 1.04 J/m², against a bar of 0.45 and 0.54 for predicting no change"}}, "known_limit": "Against measurements of liquid metals on crystals with a gap, this method's works of separation did worse than predicting no change. They are those of ideal, clean faces, and can be many times the measured ones, above all on diamond, SiC and nitrides.", "warnings": ["Nothing tests how far the two crystals would react in time, or whether this interface could be grown. Other faces, endings or oxygen contents can give very different values."], "caution": "Some of these results are doubtful; see the notes after them.", "substrate": {"formula": "BaTiO3", "space_group": "P4mm", "lattice_lengths_A": [3.976, 3.976, 4.038], "face": "(100)", "cells_in_the_ending": 1, "outer_planes_before_relaxing": "TiO₂, BaO at 2.0 Å", "on_the_relaxed_bare_face": "each element's outermost atom lies at a depth of 0.0 Å for O, 0.1 Å for Ti and 1.9 Å for Ba", "hse06_gap_eV": 3.28, "r2scan_rvv10_gap_without_spin_orbit_coupling_eV": 2.21, "spin_orbit_coupling_included": true, "bare_ionisation_energy_eV": 7.46, "bare_electron_affinity_eV": 4.17}, "film": {"formula": "TaB2", "space_group": "P6/mmm", "lattice_lengths_A": [3.082, 3.082, 3.31], "face": "(10-12)", "cells_in_the_ending": 1, "outer_planes_before_relaxing": "Ta, B at 0.5 Å, B at 0.9 Å, Ta at 1.4 Å", "on_the_relaxed_bare_face": "each element's outermost atom lies at a depth of 0.0 Å for Ta and 0.2 Å for B", "note": "The lattice lengths are the unstrained crystal's, and the bare levels the strained film's.", "bare_work_function_eV": 4.09}, "fit": "4 cells of TaB₂(10-12) on 5 of BaTiO₃(100), with [14-5-3] along [02-1], in 80.3 Å² and 221 atoms; the film is strained by +2.4% and +1.2% in the plane and −0.6% along its normal", "values": {"electron_barrier_eV": 0.15, "hole_barrier_eV": 3.14, "work_of_separation_J_per_m2": 2.38, "shortest_distance_across_A": 1.98, "interface_dipole_eV": -0.23}, "standard_errors": {"electron_barrier_eV": 0.2, "hole_barrier_eV": 0.2, "interface_dipole_eV": 0.2}, "definitions": {"electron_barrier_eV": "The substrate's conduction edge less the Fermi level.", "hole_barrier_eV": "The Fermi level less the substrate's valence edge.", "work_of_separation_J_per_m2": "The energy to part the interface into two relaxed slabs, with the film still strained.", "shortest_distance_across_A": "The shortest distance between an atom of the substrate and one of the film.", "interface_dipole_eV": "How far joining raises the film's levels against the substrate's, from where a common vacuum level puts them.", "standard_errors": "Rough allowances for tied endings, a field in a slab, charge in r²SCAN's bands or a semimetal's gap on the k-mesh. They aren't statistical, and leave out the method's own error."}, "search": ["the learned potential PET-MAD, with D3's dispersion, relaxed 64 placings of 4 pairs of endings, and has a work of separation of 2.40 J/m² for this one", "BaTiO₃ ends, before relaxing and in one cell of its face, in TiO₂, BaO at 2.0 Å", "TaB₂ ends, before relaxing and in one cell of its face, in Ta, B at 0.5 Å, B at 0.9 Å, Ta at 1.4 Å"], "other_endings": ["in the same DFT with TaB₂ ending in B, B at 0.5 Å, Ta at 0.9 Å, B at 1.4 Å, which ranks 0.64 J/m² behind: electron barrier 0.04 eV, hole barrier 3.24 eV, dipole +0.78 eV and work of separation 1.72 J/m², with a bare work function of 4.99 eV for TaB₂ and B–O nearest across (its joined cell's furthest atom, of O, moved 0.46 Å; less sure, for charge in r²SCAN's own bands)", "in the same DFT with BaTiO₃ ending in BaO, TiO₂ at 2.0 Å, which ranks 0.93 J/m² behind: electron barrier 0.11 eV, hole barrier 3.18 eV, dipole +3.44 eV and work of separation 1.45 J/m², with a bare ionisation energy of 3.83 eV for BaTiO₃ and Ta–O nearest across (its joined cell's furthest atom, of O, moved 0.95 Å; less sure, for charge in r²SCAN's own bands and the start of a reaction or of mixing)"], "bonding": "shortest distance across 1.98 Å (Ta–O, the film's atom first); contacts within 1.17 times their covalent radii and 0.7 Å of both atoms' shortest: Ta–O 7.5 per nm² at 1.98–2.24 Å, B–Ti 2.5 per nm² at 2.62–2.63 Å, Ta–Ti 3.7 per nm² at 2.71–3.57 Å", "structure": {"cell_A": [[-7.952, 4.038, 0.0], [-3.976, -8.076, 0.0], [0.0, 0.0, 43.2]], "symbols": "Ba O Ti O O Ba O Ti O O Ba O Ti O O Ba O Ti O O Ba O Ti O O Ba O Ti O O Ba O Ti O O Ba O Ti O O Ba O Ti O O Ba O Ti O O Ba O Ti O O Ba O Ti O O Ba O Ti O O Ba O Ti O O Ba O Ti O O Ba O Ti O O Ba O Ti O O Ba O Ti O O Ba O Ti O O Ba O Ti O O Ba O Ti O O Ba O Ti O O Ba O Ti O O Ba O Ti O O Ba O Ti O O B B Ta B B Ta B B Ta B B Ta B B Ta B B Ta B B Ta B B Ta B B Ta B B Ta B B Ta B B Ta B B Ta B B Ta B B Ta B B Ta B B Ta B B Ta B B Ta B B Ta B B Ta B B Ta B B Ta B B Ta B B Ta B B Ta B B Ta B B Ta B B Ta B B Ta B B Ta B B Ta", "substrate_atoms": 125, "positions_from_the_learned_potential_A": [[-7.94, -4.02, 6.55], [-5.97, -2.07, 6.5], [-5.95, -1.96, 8.39], [-5.97, -0.07, 8.4], [-7.96, -2.06, 8.41], [-7.95, -4.02, 10.45], [-5.97, -2.07, 10.44], [-5.96, -1.95, 12.41], [-5.96, -0.08, 12.41], [-7.95, -2.06, 12.41], [-7.95, -4.03, 14.4], [-5.96, -2.06, 14.4], [-5.96, -1.95, 16.39], [-5.96, -0.08, 16.39], [-7.95, -2.06, 16.39], [-7.95, -4.03, 18.38], [-5.96, -2.06, 18.38], [-6.02, -1.94, 20.32], [-5.95, -0.09, 20.36], [-7.91, -2.07, 20.37], [-7.95, -4.08, 22.24], [-5.99, -1.99, 22.41], [-5.94, -2.16, 24.31], [-5.94, 0.0, 24.49], [-8.02, -1.92, 24.41], [-7.94, 0.02, 6.55], [-5.97, 1.97, 6.5], [-5.95, 2.07, 8.39], [-9.94, -4.11, 8.4], [-7.96, 1.98, 8.41], [-7.95, 0.01, 10.45], [-5.97, 1.97, 10.44], [-5.96, 2.09, 12.41], [-9.94, -4.12, 12.41], [-7.95, 1.97, 12.41], [-7.95, 0.01, 14.4], [-5.96, 1.97, 14.4], [-5.96, 2.09, 16.39], [-9.94, -4.12, 16.39], [-7.95, 1.97, 16.39], [-7.95, 0.01, 18.38], [-5.96, 1.97, 18.38], [-6.02, 2.07, 20.39], [-9.94, -4.12, 20.39], [-7.93, 1.97, 20.4], [-7.96, 0.02, 22.43], [-5.91, 1.93, 22.35], [-6.15, 2.08, 24.46], [-9.86, -4.09, 24.11], [-7.89, 2.08, 24.33], [-3.97, -4.02, 6.55], [-2.0, -2.07, 6.5], [-1.97, -1.96, 8.39], [-1.99, -0.07, 8.4], [-3.98, -2.06, 8.41], [-3.97, -4.02, 10.45], [-1.99, -2.07, 10.44], [-1.99, -1.95, 12.41], [-1.99, -0.08, 12.41], [-3.98, -2.06, 12.41], [-3.98, -4.03, 14.4], [-1.99, -2.06, 14.4], [-1.99, -1.95, 16.39], [-1.99, -0.08, 16.39], [-3.98, -2.06, 16.39], [-3.98, -4.03, 18.38], [-1.99, -2.06, 18.38], [-2.04, -1.97, 20.31], [-1.98, -0.11, 20.38], [-3.94, -2.07, 20.4], [-3.94, -4.03, 22.31], [-1.96, -2.09, 22.47], [-2.13, -2.04, 24.42], [-2.1, -0.04, 24.43], [-3.98, -2.14, 24.24], [-3.97, 0.02, 6.55], [-5.97, -6.11, 6.5], [-5.95, -6.0, 8.39], [-5.97, -4.11, 8.4], [-3.98, 1.98, 8.41], [-3.97, 0.01, 10.45], [-5.97, -6.1, 10.44], [-5.96, -5.99, 12.41], [-5.96, -4.12, 12.41], [-3.98, 1.97, 12.41], [-3.98, 0.01, 14.4], [-5.96, -6.1, 14.4], [-5.96, -5.99, 16.39], [-5.96, -4.12, 16.39], [-3.98, 1.97, 16.39], [-3.98, 0.01, 18.38], [-5.96, -6.1, 18.38], [-6.01, -6.0, 20.31], [-5.93, -4.12, 20.37], [-3.93, 1.98, 20.36], [-4.0, 0.01, 22.42], [-5.92, -6.12, 22.31], [-5.98, -5.85, 24.21], [-6.02, -4.02, 24.2], [-3.77, 1.87, 24.62], [-3.97, -8.06, 6.55], [-9.95, -2.07, 6.5], [-9.92, -1.96, 8.39], [-9.94, -0.07, 8.4], [-3.98, -6.1, 8.41], [-3.97, -8.06, 10.45], [-9.94, -2.07, 10.44], [-9.94, -1.95, 12.41], [-9.94, -0.08, 12.41], [-3.98, -6.1, 12.41], [-3.98, -8.06, 14.4], [-9.94, -2.06, 14.4], [-9.94, -1.95, 16.39], [-9.94, -0.08, 16.39], [-3.98, -6.1, 16.39], [-3.98, -8.06, 18.38], [-9.94, -2.06, 18.38], [-10.0, -1.96, 20.29], [-9.92, -0.07, 20.35], [-3.93, -6.11, 20.35], [-0.09, -0.06, 22.35], [-9.94, -1.97, 22.31], [-9.9, -2.31, 24.14], [-9.73, 0.02, 24.74], [-3.92, -6.04, 24.4], [-7.48, -5.28, 36.7], [-5.74, -5.53, 36.45], [-6.46, -3.36, 35.89], [-7.24, -0.99, 35.67], [-5.51, -1.21, 35.23], [-7.24, -6.02, 34.54], [-8.01, -3.69, 34.12], [-6.27, -3.95, 33.66], [-7.02, -1.66, 33.23], [-5.78, -5.44, 32.73], [-4.04, -5.68, 32.28], [-7.78, -4.39, 31.83], [-8.54, -2.08, 31.37], [-6.81, -2.31, 30.91], [-5.58, -6.07, 30.42], [-6.33, -3.78, 29.95], [-4.6, -4.02, 29.5], [-8.34, -2.7, 29.07], [-7.1, -6.49, 28.53], [-7.35, -0.67, 28.14], [-6.11, -4.44, 27.66], [-6.85, -2.2, 27.08], [-5.14, -2.35, 26.8], [-5.85, -0.15, 26.44], [-6.49, 1.79, 36.7], [-4.75, 1.54, 36.45], [-9.44, -4.37, 35.89], [-10.22, -2.0, 35.67], [-8.49, -2.22, 35.23], [-6.24, 1.04, 34.54], [-7.01, 3.38, 34.12], [-9.25, -4.96, 33.66], [-10.0, -2.67, 33.23], [-4.78, 1.63, 32.73], [-3.05, 1.39, 32.28], [-6.79, 2.68, 31.83], [-3.57, -7.13, 31.37], [-9.79, -3.32, 30.91], [-4.57, 1.01, 30.43], [-9.31, -4.78, 29.95], [-7.58, -5.02, 29.49], [-11.31, -3.71, 29.06], [-6.09, 0.58, 28.62], [-10.32, -1.66, 28.08], [-9.11, -5.43, 27.66], [-9.81, -3.16, 26.98], [-8.1, -3.39, 26.86], [-8.81, -1.07, 26.28], [-9.47, 0.78, 36.7], [-7.73, 0.53, 36.45], [-8.45, 2.69, 35.89], [-5.25, -7.05, 35.67], [-11.47, -3.23, 35.23], [-9.23, 0.03, 34.54], [-2.04, -1.67, 34.12], [-8.25, 2.11, 33.66], [-1.05, 0.36, 33.23], [-7.76, 0.62, 32.73], [-6.03, 0.38, 32.28], [-1.82, -2.37, 31.83], [-2.57, -0.07, 31.37], [-0.84, -0.29, 30.9], [-7.57, -0.0, 30.43], [-8.31, 2.29, 29.96], [-6.58, 2.06, 29.51], [-2.37, -0.71, 29.05], [-9.08, -0.42, 28.56], [-5.38, -6.75, 28.12], [-8.07, 1.62, 27.69], [-0.86, -0.19, 27.11], [-11.08, -4.35, 26.81], [-3.93, -6.24, 26.39], [-4.5, -4.27, 36.7], [-2.76, -4.52, 36.45], [-3.48, -2.35, 35.89], [-4.25, 0.02, 35.67], [-2.52, -0.2, 35.23], [-4.26, -5.01, 34.54], [-5.02, -2.68, 34.12], [-3.28, -2.94, 33.66], [-4.04, -0.65, 33.23], [-2.79, -4.43, 32.73], [-9.01, -0.63, 32.28], [-4.8, -3.38, 31.83], [-5.55, -1.08, 31.37], [-3.83, -1.3, 30.9], [-2.59, -5.05, 30.41], [-3.35, -2.77, 29.96], [-1.61, -3.0, 29.51], [-5.36, -1.71, 29.06], [-4.11, -5.48, 28.58], [-4.35, 0.34, 28.14], [-3.14, -3.42, 27.71], [-3.87, -1.19, 27.11], [-2.13, -1.42, 26.84], [-2.86, 0.75, 26.27]], "relaxed_positions_A": [[-7.94, -4.02, 6.55], [-5.97, -2.07, 6.5], [-5.95, -1.96, 8.39], [-5.97, -0.07, 8.4], [-7.96, -2.06, 8.41], [-7.95, -4.02, 10.45], [-5.97, -2.07, 10.44], [-5.96, -1.95, 12.41], [-5.96, -0.08, 12.41], [-7.95, -2.06, 12.41], [-7.95, -4.03, 14.4], [-5.96, -2.06, 14.4], [-5.96, -1.95, 16.39], [-5.96, -0.08, 16.39], [-7.95, -2.06, 16.39], [-7.95, -4.03, 18.38], [-5.96, -2.06, 18.38], [-5.96, -1.93, 20.37], [-5.97, -0.07, 20.36], [-7.96, -2.07, 20.37], [-7.95, -4.06, 22.25], [-6.01, -1.98, 22.37], [-5.87, -2.14, 24.32], [-5.94, -0.01, 24.47], [-8.08, -1.91, 24.44], [-7.94, 0.02, 6.55], [-5.97, 1.97, 6.5], [-5.95, 2.07, 8.39], [-9.94, -4.11, 8.4], [-7.96, 1.98, 8.41], [-7.95, 0.01, 10.45], [-5.97, 1.97, 10.44], [-5.96, 2.09, 12.41], [-9.94, -4.12, 12.41], [-7.95, 1.97, 12.41], [-7.95, 0.01, 14.4], [-5.96, 1.97, 14.4], [-5.96, 2.09, 16.39], [-9.94, -4.12, 16.39], [-7.95, 1.97, 16.39], [-7.95, 0.01, 18.38], [-5.96, 1.97, 18.38], [-5.97, 2.06, 20.38], [-9.96, -4.13, 20.39], [-7.96, 1.96, 20.41], [-7.95, -0.01, 22.44], [-5.9, 1.92, 22.4], [-6.14, 2.08, 24.38], [-9.86, -4.11, 24.14], [-7.91, 2.09, 24.32], [-3.97, -4.02, 6.55], [-2.0, -2.07, 6.5], [-1.97, -1.96, 8.39], [-1.99, -0.07, 8.4], [-3.98, -2.06, 8.41], [-3.97, -4.02, 10.45], [-1.99, -2.07, 10.44], [-1.99, -1.95, 12.41], [-1.99, -0.08, 12.41], [-3.98, -2.06, 12.41], [-3.98, -4.03, 14.4], [-1.99, -2.06, 14.4], [-1.99, -1.95, 16.39], [-1.99, -0.08, 16.39], [-3.98, -2.06, 16.39], [-3.98, -4.03, 18.38], [-1.99, -2.06, 18.38], [-1.99, -1.97, 20.32], [-1.99, -0.12, 20.37], [-3.98, -2.07, 20.4], [-3.92, -4.03, 22.32], [-1.98, -2.09, 22.48], [-2.06, -2.04, 24.39], [-2.13, -0.05, 24.46], [-4.0, -2.14, 24.26], [-3.97, 0.02, 6.55], [-5.97, -6.11, 6.5], [-5.95, -6.0, 8.39], [-5.97, -4.11, 8.4], [-3.98, 1.98, 8.41], [-3.97, 0.01, 10.45], [-5.97, -6.1, 10.44], [-5.96, -5.99, 12.41], [-5.96, -4.12, 12.41], [-3.98, 1.97, 12.41], [-3.98, 0.01, 14.4], [-5.96, -6.1, 14.4], [-5.96, -5.99, 16.39], [-5.96, -4.12, 16.39], [-3.98, 1.97, 16.39], [-3.98, 0.01, 18.38], [-5.96, -6.1, 18.38], [-5.96, -5.99, 20.32], [-5.95, -4.13, 20.37], [-3.97, 1.97, 20.37], [-3.98, -0.0, 22.43], [-5.94, -6.13, 22.31], [-5.97, -5.85, 24.18], [-6.02, -4.02, 24.16], [-3.76, 1.86, 24.65], [-3.97, -8.06, 6.55], [-9.95, -2.07, 6.5], [-9.92, -1.96, 8.39], [-9.94, -0.07, 8.4], [-3.98, -6.1, 8.41], [-3.97, -8.06, 10.45], [-9.94, -2.07, 10.44], [-9.94, -1.95, 12.41], [-9.94, -0.08, 12.41], [-3.98, -6.1, 12.41], [-3.98, -8.06, 14.4], [-9.94, -2.06, 14.4], [-9.94, -1.95, 16.39], [-9.94, -0.08, 16.39], [-3.98, -6.1, 16.39], [-3.98, -8.06, 18.38], [-9.94, -2.06, 18.38], [-9.94, -1.96, 20.31], [-9.94, -0.07, 20.35], [-3.98, -6.11, 20.35], [-0.08, -0.05, 22.35], [-9.97, -1.98, 22.32], [-9.91, -2.31, 24.17], [-9.71, 0.09, 24.75], [-3.95, -6.06, 24.41], [-7.57, -5.18, 36.76], [-5.83, -5.43, 36.51], [-6.55, -3.26, 35.95], [-7.32, -0.9, 35.73], [-5.6, -1.11, 35.29], [-7.33, -5.93, 34.6], [-8.1, -3.59, 34.18], [-6.36, -3.85, 33.72], [-7.11, -1.56, 33.29], [-5.87, -5.34, 32.79], [-4.13, -5.58, 32.34], [-7.87, -4.29, 31.89], [-8.62, -1.99, 31.43], [-6.89, -2.21, 30.97], [-5.67, -5.98, 30.49], [-6.41, -3.7, 30.01], [-4.68, -3.92, 29.56], [-8.42, -2.62, 29.17], [-7.17, -6.41, 28.58], [-7.44, -0.59, 28.18], [-6.19, -4.36, 27.76], [-6.93, -2.16, 27.14], [-5.21, -2.3, 26.86], [-5.91, -0.13, 26.45], [-6.58, 1.89, 36.76], [-4.84, 1.64, 36.51], [-9.53, -4.27, 35.95], [-10.31, -1.91, 35.73], [-8.58, -2.12, 35.29], [-6.33, 1.14, 34.6], [-7.1, 3.48, 34.18], [-9.34, -4.86, 33.72], [-10.09, -2.57, 33.29], [-4.87, 1.72, 32.79], [-3.14, 1.49, 32.34], [-6.88, 2.78, 31.89], [-3.65, -7.04, 31.43], [-9.87, -3.22, 30.98], [-4.66, 1.1, 30.49], [-9.39, -4.7, 30.0], [-7.66, -4.92, 29.56], [-11.39, -3.63, 29.17], [-6.17, 0.66, 28.63], [-10.4, -1.59, 28.13], [-9.19, -5.33, 27.76], [-9.87, -3.13, 27.03], [-8.17, -3.33, 26.92], [-8.88, -1.06, 26.35], [-9.56, 0.88, 36.76], [-7.82, 0.63, 36.51], [-8.54, 2.79, 35.95], [-5.34, -6.95, 35.73], [-11.56, -3.13, 35.29], [-9.32, 0.13, 34.6], [-2.13, -1.57, 34.18], [-8.34, 2.21, 33.72], [-1.14, 0.46, 33.29], [-7.85, 0.71, 32.79], [-6.12, 0.48, 32.34], [-1.91, -2.27, 31.89], [-2.66, 0.03, 31.43], [-0.93, -0.19, 30.98], [-7.65, 0.09, 30.49], [-8.39, 2.37, 30.01], [-6.66, 2.14, 29.57], [-2.45, -0.61, 29.15], [-9.16, -0.35, 28.61], [-5.45, -6.66, 28.18], [-8.16, 1.71, 27.78], [-0.93, -0.13, 27.15], [-11.16, -4.3, 26.9], [-3.97, -6.19, 26.41], [-4.59, -4.17, 36.76], [-2.85, -4.42, 36.51], [-3.57, -2.25, 35.95], [-4.34, 0.11, 35.73], [-2.61, -0.1, 35.29], [-4.35, -4.92, 34.6], [-5.11, -2.58, 34.18], [-3.37, -2.84, 33.72], [-4.13, -0.55, 33.29], [-2.88, -4.33, 32.79], [-9.1, -0.53, 32.34], [-4.89, -3.28, 31.89], [-5.64, -0.98, 31.43], [-3.92, -1.2, 30.97], [-2.68, -4.96, 30.49], [-3.43, -2.69, 30.02], [-1.7, -2.91, 29.57], [-5.44, -1.62, 29.14], [-4.19, -5.41, 28.64], [-4.44, 0.44, 28.16], [-3.22, -3.35, 27.81], [-3.93, -1.15, 27.16], [-2.21, -1.35, 26.92], [-2.92, 0.79, 26.31]], "largest_force_eV_per_A": 0.064}, "notes_on_the_results": {"warnings": ["The Fermi level has reached r²SCAN's own conduction band, whose carriers hold it back, so the barriers are less sure. The edges are read just behind the relaxed atoms."]}, "run_times": ["structure search with the learned potential PET-MAD and D3 (221 atoms): 751 s on 16 vCPUs (AMD EPYC).", "r²SCAN+rVV10 potentials and edges of a bulk crystal in our DFT code (5 atoms): 7 s on 16 vCPUs (Intel Xeon).", "HSE06 band edges of a bulk crystal in our DFT code (5 atoms): 14 s on 16 vCPUs (Intel Xeon).", "r²SCAN+rVV10 relaxation of a slab in our DFT code, 7 runs (96 to 221 atoms): 70 to 1,334 s each on 16 vCPUs (AMD EPYC, Intel Xeon).", "r²SCAN+rVV10 single point of a slab in our DFT code, 3 runs (221 atoms): 308 to 360 s each on 60 vCPUs (Intel Xeon).", "r²SCAN+rVV10 single point of a slab in our DFT code, 4 runs (96 to 125 atoms): 88 to 138 s each on 16 vCPUs (AMD EPYC, Intel Xeon)."]}